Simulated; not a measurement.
{"formula": "LaGdHf2O7", "space_group": "Imma", "property": "pair of antisites", "of": {"defect": "Gd and La on each other's sites", "charge": 0}, "method": {"name": "r²SCAN supercell, relaxed in a fixed cell", "program": "dft", "known_error": "It wasn't checked against measurement; in our tests larger cells changed it by up to 0.52 eV, and may change it by more where the two atoms aren't neighbours or leave their sites."}, "notes": ["Two nearby atoms of unlike elements, from among Gd, Hf and La, were exchanged in an antiferromagnetic supercell of 88 atoms that repeats every 10.7 Å, and all atoms were relaxed in the fixed cell.", "Only the neutral defect was calculated, though in a crystal with a gap a charged one may cost less.", "An element's sites are numbered in the order in which the structure lists them.", "The values leave out spin–orbit coupling.", "The remaining notes are on the crystal's structure and ground state.", "The gap in r²SCAN is typically 20 to 30% too narrow, by our tests.", "With spin–orbit coupling a gap in r²SCAN is usually too narrow, so it needn't be nearer the real one than the gap without.", "r²SCAN can choose the wrong magnetic order, or give one to a crystal that really has none."], "caution": "Some of these results are doubtful; see the notes after them.", "structure": {"cell": {"a": 7.529, "b": 7.537, "c": 10.665}, "sites": [["La", "4c", 0.25, 0.25, 0.25], ["Gd", "4a", 0, 0, 0], ["Hf", "4b", 0, 0, 0.5], ["Hf", "4d", 0.25, 0.25, 0.75], ["O", "4e", 0, 0.25, 0.1163], ["O", "4e", 0, 0.25, 0.4178], ["O", "4e", 0, 0.25, 0.8326], ["O", "16j", 0.2095, 0.0435, 0.6236]], "relaxed_in": "r²SCAN", "starting_structure": "a guess, made by putting other elements into another crystal's structure, and relaxing or resizing it with learned potentials"}, "values": {"energy_to_exchange_two_nearby_atoms_eV": -0.03}, "ground_state": {"method": "r²SCAN", "program": "dft", "energy_above_hull_meV_per_atom": 1, "magnetic_order": "antiferromagnetic"}, "notes_on_the_results": {"notes": ["The cheapest pair is Gd–La (3.77 Å), whose exchange takes −0.03 eV. Since that is below zero, the crystal is lower with some atoms exchanged than in this order.", "The mean distance to the atoms that were nearest to each site goes from 2.26 to 2.36 Å with La on Gd's site (2 O) and from 2.54 to 2.49 Å with Gd on La's site (8 O, which end at 2.26 to 2.69 Å).", "The exchanged atoms' moments: Gd +6.8 μB, against +6.8 on its own site. Each is counted in a sphere whose size follows the atom's shortest bond, so part of a change can come from that. The crystal's gap in r²SCAN is 4.27 eV, and the swap leaves no level deep in it, and no free electrons or holes.", "The swap is set against the supercell relaxed without it, which lies 0.07 eV under the undistorted crystal. A learned potential (PET-OMat) gave DFT its first guess. It finds the crystal itself ready to distort, as DFT does, so it didn't look for other minima, and one may be lower. Further pairs were relaxed only with that potential, which puts Gd–Hf2 (3.77 Å), Gd–Hf1 (3.76 Å), Hf1–La (3.77 Å) and Hf2–La (3.77 Å) higher, though it can misrank them."]}, "run_times": {"this_property": ["The learned potential PET-OMat, relaxations of a supercell with an antisite pair (88 atoms, 5 defect positions): 67 s on 16 vCPUs (Intel Xeon).", "r²SCAN relaxation in a fixed cell, 2 runs (88 atoms, 4 k-points, spin-polarised): 90 s (5 steps) and 2.8 min (6 steps) on 16 vCPUs (Intel Xeon).", "r²SCAN single point, 4 runs (spin-polarised): from 27 s (22 atoms, 64 k-points) to 2.0 min (88 atoms, 16 k-points) on 16 vCPUs, summing to 5.2 min.", "r²SCAN single point (22 atoms, 16 k-points, spin-polarised): 23 s on 4 vCPUs (Intel Xeon).", "Together these used 2.9 vCPU-hours.", "Its runs, timed or not, include those on the perfect crystal."]}}